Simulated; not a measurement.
{"series": "Ordered monolayers: R = dodecyl; bare rutile GeO₂(110); 2.80 molecules per nm²", "what_changes": "the head", "about": "These values are gathered from the members' own records, and the series may have further members that aren't given here. A pair of members is compared in the methods that have both. The methods disagree on it if two put it in opposite orders, each by more than any stated margin, and it's otherwise too close to tell if one is within that margin. Signs are counted likewise. A percentage is null where the mean size is within the margin. Agreement between methods doesn't show that they're right.", "quantities": [{"quantity": "the energy of the equation, per molecule, in eV", "methods_and_checks": ["Plane-wave PAW DFT in VASP 6.6.1, at 0 K with no vibrations. rev-vdW-DF2 relaxed the structures, and r²SCAN+rVV10, optB88-vdW and BEEF-vdW are single points on those. These calculations missed our marks against measured monolayers, as their changes of work function are off by 69 to 87%, mostly too negative, and their energies are unchecked. A second, harder search of 55 random layers found a packing over 0.1 eV lower for 3 of them, by up to 0.3 eV (16%). It moved their changes of work function, which depend strongly on the packing, by about 0.14 eV (12%) on average, and by up to 1.6 eV."], "members": [{"member": "R–COOH → RCOO* + H*", "rev-vdW-DF2": -2.84, "r²SCAN+rVV10": -3.22, "optB88-vdW": -3.31, "BEEF-vdW": -2.31}, {"member": "R–NH₂ → RNH₂*", "rev-vdW-DF2": -2.69, "r²SCAN+rVV10": -2.92, "optB88-vdW": -3.16, "BEEF-vdW": -2.11}, {"member": "R–OH → RO* + H*", "rev-vdW-DF2": -2.42, "r²SCAN+rVV10": -2.63, "optB88-vdW": -2.87, "BEEF-vdW": -1.86}, {"member": "R–PO(OH)₂ → RPO₃H* + H*", "rev-vdW-DF2": -3.86, "r²SCAN+rVV10": -4.33, "optB88-vdW": -4.36, "BEEF-vdW": -3.03}, {"member": "R–SO₃H → RSO₃* + H*", "rev-vdW-DF2": -3.18, "r²SCAN+rVV10": -3.6, "optB88-vdW": -3.69, "BEEF-vdW": -2.62}], "agreement": {"margin": 0.1, "all methods": {"on_each_member's_sign": {"agree": 5, "disagree": 0}, "on_each_pair's_order": {"agree": 10, "disagree": 0}}, "r²SCAN+rVV10 against rev-vdW-DF2": {"on_each_member's_sign": {"agree": 5, "disagree": 0}, "on_each_pair's_order": {"agree": 10, "disagree": 0}, "mean_difference": -0.342, "mean_absolute_difference_as_percent_of_the_mean_size": 11.4, "mean_absolute_difference_in_changes_between_members_as_percent_of_their_mean_size": 21.1}, "optB88-vdW against rev-vdW-DF2": {"on_each_member's_sign": {"agree": 5, "disagree": 0}, "on_each_pair's_order": {"agree": 10, "disagree": 0}, "mean_difference": -0.48, "mean_absolute_difference_as_percent_of_the_mean_size": 16.0, "mean_absolute_difference_in_changes_between_members_as_percent_of_their_mean_size": 4.5}, "BEEF-vdW against rev-vdW-DF2": {"on_each_member's_sign": {"agree": 5, "disagree": 0}, "on_each_pair's_order": {"agree": 10, "disagree": 0}, "mean_difference": 0.612, "mean_absolute_difference_as_percent_of_the_mean_size": 20.4, "mean_absolute_difference_in_changes_between_members_as_percent_of_their_mean_size": 18.4}}}, {"quantity": "the change of work function, in eV", "methods_and_checks": ["Plane-wave PAW DFT in VASP 6.6.1, at 0 K with no vibrations. rev-vdW-DF2 relaxed the structures, and r²SCAN+rVV10, optB88-vdW and BEEF-vdW are single points on those. These calculations missed our marks against measured monolayers, as their changes of work function are off by 69 to 87%, mostly too negative, and their energies are unchecked. A second, harder search of 55 random layers found a packing over 0.1 eV lower for 3 of them, by up to 0.3 eV (16%). It moved their changes of work function, which depend strongly on the packing, by about 0.14 eV (12%) on average, and by up to 1.6 eV."], "members": [{"member": "R–COOH → RCOO* + H*", "rev-vdW-DF2": -2.59, "r²SCAN+rVV10": -2.68, "optB88-vdW": -2.59, "BEEF-vdW": -2.53}, {"member": "R–NH₂ → RNH₂*", "rev-vdW-DF2": -2.76, "r²SCAN+rVV10": -2.82, "optB88-vdW": -2.76, "BEEF-vdW": -2.75}, {"member": "R–OH → RO* + H*", "rev-vdW-DF2": -1.6, "r²SCAN+rVV10": -1.62, "optB88-vdW": -1.59, "BEEF-vdW": -1.54}, {"member": "R–PO(OH)₂ → RPO₃H* + H*", "rev-vdW-DF2": -2.38, "r²SCAN+rVV10": -2.44, "optB88-vdW": -2.37, "BEEF-vdW": -2.33}, {"member": "R–SO₃H → RSO₃* + H*", "rev-vdW-DF2": -2.14, "r²SCAN+rVV10": -2.19, "optB88-vdW": -2.13, "BEEF-vdW": -2.08}], "agreement": {"margin": 0.3, "all methods": {"on_each_member's_sign": {"agree": 5, "disagree": 0}, "on_each_pair's_order": {"agree": 7, "disagree": 0, "too_close_to_tell": 3}}, "r²SCAN+rVV10 against rev-vdW-DF2": {"on_each_member's_sign": {"agree": 5, "disagree": 0}, "on_each_pair's_order": {"agree": 7, "disagree": 0, "too_close_to_tell": 3}, "mean_difference": -0.056, "mean_absolute_difference_as_percent_of_the_mean_size": 2.4, "mean_absolute_difference_in_changes_between_members_as_percent_of_their_mean_size": 5.4}, "optB88-vdW against rev-vdW-DF2": {"on_each_member's_sign": {"agree": 5, "disagree": 0}, "on_each_pair's_order": {"agree": 7, "disagree": 0, "too_close_to_tell": 3}, "mean_difference": 0.006, "mean_absolute_difference_as_percent_of_the_mean_size": 0.3, "mean_absolute_difference_in_changes_between_members_as_percent_of_their_mean_size": 1.1}, "BEEF-vdW against rev-vdW-DF2": {"on_each_member's_sign": {"agree": 5, "disagree": 0}, "on_each_pair's_order": {"agree": 7, "disagree": 0, "too_close_to_tell": 3}, "mean_difference": 0.048, "mean_absolute_difference_as_percent_of_the_mean_size": 2.1, "mean_absolute_difference_in_changes_between_members_as_percent_of_their_mean_size": 4.0}}}]}